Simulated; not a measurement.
{"property": "local vibrational modes of a defect", "host": "β-Ga₂O₃", "formula": "Ga2O3", "defect": "Be on a site of Ga paired with S on a site of O", "symbol": "Be_Ga–S_O", "charge": "+3", "space_group_of_the_host": "C2/m", "series": ["Local modes of S on a site of O paired with another defect, in β-Ga₂O₃", "Local modes of Be_Ga–S_O in β-Ga₂O₃, by charge", "Local modes of Be_Ga–S_O(+3) across hosts"], "method": "Every value is calculated by DFT, and not measured, in the plane-wave PAW program VASP 6.6.1, and is in the meta-GGA r²SCAN unless it's under another method's name. The cell has 80 sites, on the lattice of r²SCAN in our DFT code, with one mean-value k-point, a cutoff of 500 eV and the PAW files Be, Ga_d_GW, O_GW_new and S_GW. Its charge has a uniform background, and its forces no correction for that. Each run began with a rough one in PBEsol, from neutral atoms, whose mismatch in charge can set off a BRMIX warning there. The form and spin that it starts from were the lowest at this charge in HSE06, in a search of many sites, shapes and spins in our DFT code, on an earlier build, in which this charge is stable for some Fermi levels. That leaves out states whose carrier spreads into the host's bands. Such a search misses a lower form in about 4% of cases. r²SCAN relaxed that start, and moved each light atom (S#2 and Be#1) by ±0.02 Å along three axes. The other force constants began as the perfect supercell's in r²SCAN, with guessed springs for new bonds. Those that a local mode needs were then calculated, by further moves along it, until at least 95% of it lay along calculated moves. That analysis is by our own code. To compare methods, the screened hybrid HSE06 and the GGAs PBEsol and RPBE were each set to relax the defect in that cell, and to move it there along the highest of those modes, up to three (only the highest of a degenerate set), allowing for a small change in their shape. As a check, r²SCAN did the same in a larger cell, of 170 sites. All keep that one lattice. Each method's own would change its values. There is no dispersion term, spin–orbit coupling, temperature or zero-point expansion of the lattice.", "lab_check": "For modes of heavier atoms, r²SCAN passed a check against 45 measured lines in semiconductors, with none in an oxide. It found no mode for one. Its harmonic values of the rest were 2.0% off on average and 9% at worst, and its changes between defects in one host were 8% off, with the right sign in 269 of the 270 that were over 3%. HSE06 was about 2% off, and PBEsol and RPBE 3 to 4% too low. Over both H and heavier atoms, 45 isotope shifts were 4.6% off. Most of the measured lines were read in abstracts, reviews and tables, and no mode in a gap of the host's bands was among them.", "known_error": "In 95 defects in oxides, nitrides and other crystals with wide gaps, a cell of about twice this size changed local modes by 0.5% on average and 2.6% at most, but for one that relaxed otherwise. A 2×2×2 k-mesh changed those of about 120 defects by 0.2% on average and 3% at most. Harder PAW files at 950 eV changed 115 defects' modes by 0.5% on average and 7% at most. Moving every atom changed three defects' by at most 0.2%. A mode near a band's edge can count as local in one cell and not in another, and one can be missed if it's weakly localised, above all in a gap, or if it lies mostly on a displaced neighbour. Under 1,000 cm⁻¹ HSE06's values, which come from its forces, are now and then rough. ", "definitions": "A local mode here lies outside the perfect crystal's phonon bands (over 1% above their top, or in a gap and 2.5% clear of them), and has at least 30% of its kinetic energy on the light atoms and their neighbours. The defect's other atoms may have modes of their own, which are given apart, and only where they were calculated and lie over 2% above the bands. The point group is that of the atoms within about 3 Å of the defect, to 0.05 Å. Modes that it makes degenerate are given as one, at their mean, since the cell's shape and its k-points can split them, and can lower the point group too. Wavenumbers are harmonic unless they're called anharmonic, and are for each element's commonest isotope. Whether a mode shows in infrared absorption or Raman scattering isn't calculated. A light atom's force constants and own wavenumbers are with every other atom held, along its three principal axes, and aren't lines of a spectrum. Its quartiles are those of the wavenumbers among which its kinetic energy along that axis is shared once all atoms move. Inside the host's bands these are rough, since they rest mostly on the perfect crystal's force constants, and are no sharp lines. A small v is a vacancy.", "notes": ["In the search r²SCAN preferred a somewhat different structure, so in r²SCAN this one may be metastable."], "structure_in_r²SCAN": {"shape": "One Be lies 0.99 Å from a 6-fold site of Ga, with 3 O at 1.58 to 1.67 Å and 1 S at 2.11 Å. One S lies between the sites, with 2 O at 1.58 Å, 1 Be at 2.11 Å and 1 Ga at 2.43 Å. A 4-fold site of O is empty, 2.51 Å from the Be and 1.58 Å from the S. Those two atoms are 2.11 Å apart.", "point_group": "C1, but within 0.15 Å of Cs", "atoms_Å": {"Be#1": "0.000 0.000 0.000", "S#2": "1.603 -0.021 -1.377", "O#3": "1.240 1.297 -2.162", "O#4": "-1.177 0.007 -1.052", "O#5": "1.227 -1.356 -2.139", "O#6": "0.404 1.457 0.681", "O#7": "0.437 -1.467 0.664", "Ga#8": "4.027 -0.048 -1.609"}, "largest_force_left_eV/Å": 0.007}, "electrons_in_r²SCAN": {"net_spin_μB": 0, "least_gap_within_one_spin_at_the_k_point_eV": 3.22, "energies_of_other_net_spins_above_it_unrelaxed_eV": {"2 μB": 3.23}}, "top_of_the_host's_phonon_bands_in_r²SCAN": "809 cm⁻¹, from the force constants of a perfect cell of 170 sites. Those lack the long-range field of the longest longitudinal optical waves, which may lie higher, or in a gap. Without that field a gap among the optical bands can also close, and a mode in it then isn't listed.", "local_modes": [{"r²SCAN_wavenumber_cm⁻¹": 919, "degeneracy": 1, "lies": "14% above the host's phonon bands", "shares_of_its_kinetic_energy": {"O#3": 0.44, "S#2": 0.24, "O#5": 0.17, "Be#1": 0.07, "O#4": 0.03}, "moves_for_a_longest_of_1": {"Be#1": "0.47 -0.05 0.20", "S#2": "0.18 -0.15 0.46", "O#3": "-0.29 0.63 -0.72", "O#4": "-0.20 0.01 -0.15", "O#5": "-0.20 -0.35 -0.48", "O#6": "-0.05 0.03 0.00", "O#7": "-0.06 -0.01 0.01"}, "changes_of_bonds_with_those_moves": {"S#2–O#3": 1.35, "S#2–O#5": 0.71, "Be#1–S#2": -0.39, "S#2–Ga#8": -0.17, "Be#1–O#4": 0.73, "Be#1–O#6": -0.14, "Be#1–O#7": -0.24}, "isotopes_in_r²SCAN": [{"change": "³⁴S in place of ³²S at S#2", "wavenumber_cm⁻¹": 913, "shift_cm⁻¹": -6.2}, {"change": "¹⁸O in place of ¹⁶O at O#3", "wavenumber_cm⁻¹": 907, "shift_cm⁻¹": -12.7}], "by_method_cm⁻¹": {"r²SCAN": 919, "HSE06": 959, "PBEsol": 896, "RPBE": 892, "r²SCAN in the larger cell": 914}, "methods'_range_as_%_of_their_mean": 7.4}, {"r²SCAN_wavenumber_cm⁻¹": 897, "degeneracy": 1, "lies": "11% above the host's phonon bands", "motion": "S#2 moves to and fro between O#3 and O#5, lengthening one distance as it shortens the other: an asymmetric stretch.", "shares_of_its_kinetic_energy": {"O#5": 0.4, "S#2": 0.32, "O#3": 0.16, "Be#1": 0.03}, "moves_for_a_longest_of_1": {"Be#1": "0.18 0.27 0.12", "S#2": "0.05 0.62 0.10", "O#3": "0.14 -0.50 0.37", "O#4": "-0.10 -0.10 -0.07", "O#5": "-0.27 -0.71 -0.65", "O#6": "-0.03 -0.05 0.01", "O#7": "-0.01 -0.06 -0.02"}, "changes_of_bonds_with_those_moves": {"S#2–O#3": -1.1, "S#2–O#5": 1.56, "Be#1–O#4": 0.33, "Be#1–O#6": -0.38, "Be#1–O#7": 0.18}, "isotopes_in_r²SCAN": [{"change": "³⁴S in place of ³²S at S#2", "wavenumber_cm⁻¹": 888, "shift_cm⁻¹": -8.3}, {"change": "¹⁸O in place of ¹⁶O at O#5", "wavenumber_cm⁻¹": 875, "shift_cm⁻¹": -21.2}], "by_method_cm⁻¹": {"r²SCAN": 897, "HSE06": 940, "PBEsol": 877, "RPBE": 865, "r²SCAN in the larger cell": 893}, "methods'_range_as_%_of_their_mean": 8.4}, {"r²SCAN_wavenumber_cm⁻¹": 854, "degeneracy": 1, "lies": "6% above the host's phonon bands, but so near them that the longest longitudinal optical waves, which the cell lacks, may reach it", "shares_of_its_kinetic_energy": {"Be#1": 0.48, "O#4": 0.28, "O#5": 0.05, "S#2": 0.03, "O#3": 0.02}, "moves_for_a_longest_of_1": {"Be#1": "0.62 0.03 0.79", "S#2": "-0.04 -0.03 -0.12", "O#3": "0.05 -0.10 0.11", "O#4": "-0.47 -0.01 -0.34", "O#5": "0.08 0.16 0.17", "O#6": "-0.03 -0.03 -0.09", "O#7": "-0.03 0.02 -0.08"}, "changes_of_bonds_with_those_moves": {"S#2–O#3": -0.19, "S#2–O#5": -0.33, "Be#1–O#4": 1.56, "Be#1–O#6": -0.57, "Be#1–O#7": -0.51}, "isotopes_in_r²SCAN": [{"change": "³⁴S in place of ³²S at S#2", "wavenumber_cm⁻¹": 853, "shift_cm⁻¹": -0.8}, {"change": "¹⁸O in place of ¹⁶O at O#4", "wavenumber_cm⁻¹": 841, "shift_cm⁻¹": -12.8}], "by_method_cm⁻¹": {"r²SCAN": 854, "HSE06": 862, "PBEsol": 847, "RPBE": 853, "r²SCAN in the larger cell": 849}, "methods'_range_as_%_of_their_mean": 1.7}], "light_atoms_in_r²SCAN": [{"atom": "S#2", "neighbours_Å": {"O#3": 1.576, "O#5": 1.582, "Be#1": 2.114, "Ga#8": 2.435}, "principal_axes": [{"axis": "0.03 -0.99 0.13", "force_constant_eV/Å²": 40.2, "own_wavenumber_cm⁻¹": 585, "quartiles_cm⁻¹": [220, 380, 900]}, {"axis": "0.31 0.14 0.94", "force_constant_eV/Å²": 36.1, "own_wavenumber_cm⁻¹": 554, "quartiles_cm⁻¹": [330, 390, 850]}, {"axis": "0.95 -0.01 -0.31", "force_constant_eV/Å²": 16.3, "own_wavenumber_cm⁻¹": 372, "quartiles_cm⁻¹": [320, 370, 390]}]}, {"atom": "Be#1", "neighbours_Å": {"O#4": 1.578, "O#6": 1.658, "O#7": 1.668, "S#2": 2.114}, "principal_axes": [{"axis": "0.64 0.05 0.77", "force_constant_eV/Å²": 17.8, "own_wavenumber_cm⁻¹": 733, "quartiles_cm⁻¹": [600, 850, 850]}, {"axis": "-0.05 1.00 -0.03", "force_constant_eV/Å²": 14.0, "own_wavenumber_cm⁻¹": 651, "quartiles_cm⁻¹": [620, 670, 730]}, {"axis": "0.77 0.02 -0.64", "force_constant_eV/Å²": 9.24, "own_wavenumber_cm⁻¹": 528, "quartiles_cm⁻¹": [480, 540, 540]}]}], "bonds_by_method_Å": {"mean from S#2 to O#3 and O#5": {"r²SCAN": 1.579, "HSE06": 1.566, "PBEsol": 1.586, "RPBE": 1.595, "r²SCAN in the larger cell": 1.582}, "Be#1–O#4": {"r²SCAN": 1.578, "HSE06": 1.584, "PBEsol": 1.586, "RPBE": 1.579, "r²SCAN in the larger cell": 1.581}}, "host_crystal": {"primitive_cell_Å": ["0.0000 3.0398 0.0000", "-1.3888 0.0000 5.6410", "6.1283 -1.5199 0.0022"], "supercell_matrices": {"80 sites": [[-1, 1, -1], [2, 0, -1], [-3, -1, -1]]}}, "run_times": ["r²SCAN relaxation, force constants and local modes, in VASP, in the small cell (80 atoms): 5,272 s on 16 vCPUs (AMD EPYC).", "HSE06 relaxation and displacements, in VASP, in the small cell (80 atoms): 4,819 s on 32 vCPUs (AMD EPYC).", "PBEsol relaxation and displacements, in VASP, in the small cell (80 atoms): 906 s on 16 vCPUs (Intel Xeon).", "RPBE relaxation and displacements, in VASP, in the small cell (80 atoms): 1,161 s on 16 vCPUs (AMD EPYC).", "r²SCAN relaxation and displacements, in VASP, in the main cell (170 atoms): 10,503 s on 32 vCPUs (Intel Xeon).", "r²SCAN single point at another spin, in VASP, in the small cell (80 atoms): 317 s on 16 vCPUs (AMD EPYC)."]}